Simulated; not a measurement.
{"formula": "NiCm6Si2S14", "space_group": "P3", "property": "Bader charges", "method": {"name": "r²SCAN, with Bader's analysis of the density", "program": "our DFT code", "known_error": "In our tests on over 100 crystals, our DFT code's and VASP's mean charges of an element differed by 0.01 e in the median, and by about 0.3 e at most, in perchlorates, where our DFT code's match a calculation with all the electrons."}, "notes": ["Sites are numbered by element in the order of the structure's list, and are given only where an element's atoms differ by 0.05 e or more.", "A Bader charge is not an oxidation state: in a salt it's usually smaller, and in an alloy it also counts how the atoms share the space.", "Our own script averages the atoms' charges, and gives any maximum of the density on a bond between two like atoms of a non-metal or metalloid to those atoms.", "The values leave out spin–orbit coupling.", "The remaining notes are on the crystal's structure and ground state.", "Nearly all the compounds of Cm from which the hull is built are copies of like elements' compounds, so a missing competing phase is likelier than usual.", "r²SCAN can choose the wrong magnetic order, or give one to a crystal that really has none."], "caution": "The crystal's structure or ground state is in some doubt; see the notes after the results.", "values": {"mean_charges_e": {"Ni": 0.83, "Cm": 1.89, "Si": 2.72, "S": -1.26}, "charges_of_unlike_sites_e": {"S1": -1.37, "S2": -1.36, "S3": -1.16, "S4": -1.32, "S5": -1.15, "S6": -1.32}, "mean_basin_volumes_Å3": {"Ni": 11.0, "Cm": 19.1, "Si": 5.3, "S": 25.7}}, "structure": {"cell": {"a": 10.019, "c": 5.701}, "sites": [["Ni", "1a", 0, 0, 0.0004], ["Cm", "3d", 0.1269, 0.3554, 0.727], ["Cm", "3d", 0.3563, 0.2306, 0.2276], ["Si", "1b", "1/3", "2/3", 0.138], ["Si", "1c", "2/3", "1/3", 0.6441], ["S", "1b", "1/3", "2/3", 0.5053], ["S", "1c", "2/3", "1/3", 0.0111], ["S", "3d", 0.0846, 0.242, 0.2336], ["S", "3d", 0.1092, 0.5853, 0.9947], ["S", "3d", 0.2408, 0.1537, 0.7636], ["S", "3d", 0.5222, 0.1094, 0.5002]], "relaxed_in": "r²SCAN", "starting_structure": "a guess, made by putting other elements into another crystal's structure, with its cell estimated from like compounds, by learned potentials and a fit to DFT's volumes"}, "ground_state": {"method": "r²SCAN", "program": "our DFT code", "energy_above_hull_meV_per_atom": 0, "magnetic_order": "antiferromagnetic"}, "notes_on_the_results": {"notes": ["The remaining notes are on the crystal's structure and ground state.", "Without a U, the gap in r²SCAN of a compound with moments on an open d shell can be several times too narrow."]}, "run_times": {"this_property": ["Our DFT code, r²SCAN single point with Bader charges (46 atoms, 4×4×4 k-mesh, spin-polarised): 3.2 min on 16 vCPUs (Intel Xeon)."]}}